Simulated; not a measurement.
{"film": "amorphous In–Ga–Zn oxide (In:Ga:Zn = 1:3:6)", "defect": "an oxygen vacancy", "series": "Oxygen vacancies in amorphous In–Ga–Zn oxide (In:Ga:Zn = 1:3:6), from site to site", "method": "Plane-wave PAW DFT in our DFT code, at the one k-point (¼, ¼, ¼) and at the film's own fixed lattice. r²SCAN found the structures, with the middle of a smooth cutoff at 330 eV in the searches and then at 540 eV. HSE06, DD-PBE0 and HISS are single points at those structures, at 510 eV. DD-PBE0 has 1/ε∞ = 0.288 of exact exchange, by the film's calculated ε∞, and HISS is a double range-separated hybrid. An even number of electrons was relaxed without spin, and then tested for a lower magnetic state in r²SCAN, but in the hybrids only at saddles with a narrow gap. \"HSE06, relaxed\" is no single point, but has each structure converged again in HSE06. At each charge DFT relaxed starting structures about the site, and for a full shell that stayed there a learned potential proposed more. The lowest form at the site was taken, which needn't be the lowest in the cell. Where hops were searched, it then settled, step by step, into any lower minimum that it reaches with its electrons kept, either over less than 0.2 eV or, if that minimum is no hop away, by a way no higher than its lowest hop. Values are for the settled form unless they say otherwise. A vacancy lies at that O site of the perfect film which is left over when all O are matched to those by the least movement, so it can move while trapped electrons stay on some of the same metals. An ionised one often settles at another site, and its main level then includes that move. Annealing, which wasn't done, would let an ionised one find lower sites and the glass close up further about it, and so raise its levels. A hop moves an O or H by over 1.5 Å to another site, or changes what an H is bonded to. It keeps any trapped electrons at every minimum and saddle on its way, and in r²SCAN has a barrier back of at least 0.15 eV. Its barrier is r²SCAN's highest saddle over the start, with no zero-point energy or correction for images. Where it has several, those within 0.1 eV of that one were tested too, and some lower ones, as where its prefactor is large. Its rate adds the waiting time over any of them that lengthens the wait by a quarter or more in some method. An untested one may still be the slowest. A rate is along that one way, and counts no time in any minimum but the start. A hop's end may fall further. A single hop may be undone, so these aren't the activation energies of diffusion. Climbing-image nudged elastic bands (NEBs) ran towards the likeliest neighbouring minima. A saddle was sought at each hump, and any that converged was relaxed down both sides, until saddles, or NEBs with no hump, joined the two ends, or a few rounds had run. The lowest hops found are given, with each sort of end in turn. Rates are from harmonic transition-state theory with quantum modes and no thermal expansion, times Skodje and Truhlar's tunnelling factor for a parabolic barrier. A prefactor is one saddle's rate divided by exp(−barrier/kT), so it includes the zero-point energy, which the barrier leaves out. Every method's rate has r²SCAN's prefactor, in which any other mode within 15 cm⁻¹ of zero counts as 15. The modes are the whole cell's, at the lower cutoff. Structures and charges are r²SCAN's. In, Ga and Zn count as bonded to O within 2.65, 2.35 and 2.5 Å, and to H within 2.45, 2.2 and 2.25. A bond to O is broken or made if it passes that by 0.15 Å on both sides. Coordinates are in Å from the O, the vacant site, the H or the middle of two H.", "film's_making": "The film is modelled by 8 cubic, periodic and stoichiometric cells of 154 atoms, with no surface and no hydrogen of their own. A learned potential cooled each from a melt, at 10 K/ps from 1,900 to 700 K, at no pressure. r²SCAN relaxed the cells to zero pressure, though a cube keeps a shear stress of about 1 GPa, and aged them: it put a vacancy (neutral, and +2) or a proton at each O, or a hydride beside each metal atom, relaxed, undid that and relaxed again, and kept any form that was over 0.04 eV lower with no O–O or metal–metal bond. A wider search can still find lower ones. A sputtered or ALD film isn't made so, and its structure may differ.", "known_errors": "At 34 sites r²SCAN's search was repeated with twice the effort and another seed. Of their 50 lowest barriers, 37 stayed within 0.05 eV. The rest moved by a median of 24%, and three several-fold, mostly as the defect began in another form. At the full cutoff and with opposite finite differences, 12 hops' r²SCAN prefactors moved by 0.08 of a decade (root mean square; 20%), but the harmonic approximation itself wasn't tested. Converged again in cells eight times as large, in r²SCAN at the lower cutoff, 61 barriers moved by 0.10 eV (root mean square; 12% of their mean), and most where the defect rearranges the film widely. Nine more had saddles whose filled level lay over r²SCAN's conduction edge or within 0.3 eV of it, and at least four of those ionised. Even with their electrons kept at the defect, the nine fell by 25% on average (17% in HSE06 at those structures), and two by over 75%. At the same structures, 31 r²SCAN barriers differed in VASP by 0.05 eV (root mean square; 6%). Against the RPA at the same structures, 36 barriers of defects with H were on average 12% lower in r²SCAN, and 7 to 8% in HSE06 and DD-PBE0, while HISS's scattered by 12%. For 24 of bare vacancies, the root mean square difference was 5% in HSE06 and DD-PBE0, 10% in r²SCAN and 14% in HISS. ", "lab_check": "We found no measured barrier or rate that is known to be this defect's, so these values are unchecked. Models of films' anneals and transistors' drift that were built on like calculations have missed their tests against measurements.", "cell": {"atoms": "In7 Ga21 Zn42 O84", "side_Å": 12.38, "film's_density_g/cm³": 5.44}, "site": "cell 2, site 127 (GaZn3), an O that was chosen at random, apart from its cell's others", "charges": [{"charge": "+2", "start": {"vacant_O_site_in_the_perfect_film": {"its_metals_(and_how_many_O_each_has)": "Ga at 1.87 Å (4 O), Zn at 1.98 Å (4 O), Zn at 2.01 Å (4 O), Zn at 2.08 Å (4 O)", "Bader_charge_e": -1.31, "electron's_potential_energy_over_the_mean_at_O_eV": -0.23}}, "search": "12 relaxations at neighbouring places, 19 NEBs and 21 saddles", "hops": [{"hop": "the vacancy moves", "saddles_on_the_way": 2, "film's_change": {"furthest_move": "O by 3.55 Å", "move_over_0.5_Å": "5 O, 4 Zn and 2 Ga", "bonds_broken": "1 In–O, 2 Ga–O and 6 Zn–O", "bonds_made": "2 Ga–O and 5 Zn–O"}, "saddle": {"its_unstable_mode_moves_most": "O", "moving_O's_metals": "Zn at 1.90 Å (3 O), Zn at 1.98 Å (5 O), In at 2.32 Å (6 O)", "atoms_within_3.5_Å_of_the_moving_O_xyz": "O 0.00 0.00 0.00; Zn 1.15 -1.49 -0.21; Zn -1.30 0.05 1.50; In 1.06 1.21 -1.67; O 1.67 -0.77 -1.90; Zn -1.99 -1.42 -1.06; O -2.78 -0.04 -0.03; Zn -2.14 1.73 -0.88; Zn 2.02 1.72 1.22; O -0.61 -1.50 2.50; O 0.98 2.85 -0.21; O -0.98 1.59 -2.43; O -0.90 2.17 2.18; O 2.31 -0.01 2.22; O -1.20 -1.37 -2.84", "imaginary_wavenumber_cm⁻¹": 106}, "end": {"metals_about_the_emptied_site": "InZn3"}, "end_over_the_start_eV": {"r²SCAN": -1.52, "HSE06": -1.75, "DD-PBE0": -1.86, "HISS": -2.19, "HSE06, relaxed": -1.75}, "barrier_eV": {"r²SCAN": 0.52, "HSE06": 0.5, "DD-PBE0": 0.49, "HISS": 0.45, "HSE06, relaxed": 0.5}, "barrier's_range_across_methods": {"eV": 0.07, "percent_of_their_mean": 14}, "repeats": [{"method": "Exact exchange with RPA correlation in our DFT code, on r²SCAN's orbitals, with a screening cutoff of 200 eV and at the same k-point and structures. The program warns of so coarse a mesh, but in one InGaZnO₄ cell a 2×2×2 one moved a level and two barriers by under 0.01 eV (about 1% of a barrier).", "barrier_eV": 0.54}], "zero-point_change_eV": 0.03, "rates": {"100 °C": {"prefactor_THz": 15.0, "log10_of_the_rate_per_second": {"r²SCAN": 6.2, "HSE06": 6.4, "DD-PBE0": 6.5, "HISS": 7.1, "HSE06, relaxed": 6.4}, "range_in_decades": 0.9}, "250 °C": {"prefactor_THz": 20.0, "log10_of_the_rate_per_second": {"r²SCAN": 8.3, "HSE06": 8.4, "DD-PBE0": 8.5, "HISS": 8.9, "HSE06, relaxed": 8.5}, "range_in_decades": 0.7}, "400 °C": {"prefactor_THz": 22.0, "log10_of_the_rate_per_second": {"r²SCAN": 9.4, "HSE06": 9.6, "DD-PBE0": 9.6, "HISS": 9.9, "HSE06, relaxed": 9.6}, "range_in_decades": 0.5}}}, {"hop": "the vacancy moves", "saddles_on_the_way": 2, "film's_change": {"furthest_move": "O by 2.51 Å", "move_over_0.5_Å": "4 O, 3 Zn and 1 Ga", "bonds_broken": "1 Ga–O and 7 Zn–O", "bonds_made": "1 Ga–O and 7 Zn–O"}, "saddle": {"its_unstable_mode_moves_most": "O", "moving_O's_metals": "Zn at 1.85 Å (3 O), Zn at 1.88 Å (4 O), Zn at 1.93 Å (4 O)", "atoms_within_3.5_Å_of_the_moving_O_xyz": "O 0.00 0.00 0.00; Zn 1.72 -0.69 -0.08; Zn -1.54 -0.25 1.05; Zn -0.16 0.89 -1.70; O 1.70 0.97 -2.15; O -1.23 2.44 -1.14; O 1.81 -2.00 1.42; O -1.46 -2.05 1.73; O -2.95 0.92 0.22; Zn -1.92 2.50 0.63; Zn -0.07 -2.53 -2.06; Zn 0.33 -2.03 2.64; Zn 1.62 2.37 1.73; O -1.62 0.31 -2.99; O 1.63 3.04 -0.04", "imaginary_wavenumber_cm⁻¹": 63}, "end": {"metals_about_the_emptied_site": "Zn4"}, "end_over_the_start_eV": {"r²SCAN": 0.28, "HSE06": 0.23, "DD-PBE0": 0.21, "HISS": 0.18, "HSE06, relaxed": 0.22}, "barrier_eV": {"r²SCAN": 0.58, "HSE06": 0.56, "DD-PBE0": 0.54, "HISS": 0.51, "HSE06, relaxed": 0.55}, "barrier's_range_across_methods": {"eV": 0.07, "percent_of_their_mean": 12}, "zero-point_change_eV": 0.03, "rates": {"100 °C": {"prefactor_THz": 3.1, "log10_of_the_rate_per_second": {"r²SCAN": 4.6, "HSE06": 5.0, "DD-PBE0": 5.2, "HISS": 5.5, "HSE06, relaxed": 5.0}, "range_in_decades": 0.9}, "250 °C": {"prefactor_THz": 4.0, "log10_of_the_rate_per_second": {"r²SCAN": 7.0, "HSE06": 7.2, "DD-PBE0": 7.4, "HISS": 7.6, "HSE06, relaxed": 7.3}, "range_in_decades": 0.7}, "400 °C": {"prefactor_THz": 4.4, "log10_of_the_rate_per_second": {"r²SCAN": 8.3, "HSE06": 8.5, "DD-PBE0": 8.6, "HISS": 8.8, "HSE06, relaxed": 8.5}, "range_in_decades": 0.5}}}, {"hop": "the vacancy moves", "saddles_on_the_way": 2, "film's_change": {"furthest_move": "O by 2.26 Å", "move_over_0.5_Å": "3 O, 4 Ga and 2 Zn", "bonds_broken": "4 Ga–O and 4 Zn–O", "bonds_made": "4 Ga–O and 3 Zn–O"}, "saddle": {"its_unstable_mode_moves_most": "O", "moving_O's_metals": "Ga at 1.78 Å (3 O), Zn at 1.97 Å (4 O), Zn at 1.98 Å (4 O)", "atoms_within_3.5_Å_of_the_moving_O_xyz": "O 0.00 0.00 0.00; Ga 0.52 -0.06 1.71; Zn -0.40 1.46 -1.26; Zn -0.19 -1.24 -1.54; O -1.60 0.17 -2.19; O 1.11 1.53 2.17; O 1.50 -1.62 1.92; O -0.11 -2.92 -0.56; O -0.89 3.04 -0.29; O -2.88 -1.57 -0.38; Zn 1.64 -2.87 0.33; Zn -1.64 -2.92 0.54; Zn 0.50 3.14 1.21; O 0.46 1.64 -3.04; O 1.09 -1.54 -2.94", "imaginary_wavenumber_cm⁻¹": 71}, "end": {"metals_about_the_emptied_site": "Ga2Zn"}, "end_over_the_start_eV": {"r²SCAN": 0.33, "HSE06": 0.22, "DD-PBE0": 0.15, "HISS": -0.04, "HSE06, relaxed": 0.22}, "barrier_eV": {"r²SCAN": 1.06, "HSE06": 1.03, "DD-PBE0": 1.02, "HISS": 0.98, "HSE06, relaxed": 1.03}, "barrier's_range_across_methods": {"eV": 0.08, "percent_of_their_mean": 8}, "zero-point_change_eV": 0.03, "rates": {"100 °C": {"prefactor_THz": 8.8, "log10_of_the_rate_per_second": {"r²SCAN": -1.4, "HSE06": -0.9, "DD-PBE0": -0.8, "HISS": -0.3, "HSE06, relaxed": -0.9}, "range_in_decades": 1.1}, "250 °C": {"prefactor_THz": 11.0, "log10_of_the_rate_per_second": {"r²SCAN": 2.8, "HSE06": 3.1, "DD-PBE0": 3.2, "HISS": 3.6, "HSE06, relaxed": 3.2}, "range_in_decades": 0.8}, "400 °C": {"prefactor_THz": 12.0, "log10_of_the_rate_per_second": {"r²SCAN": 5.2, "HSE06": 5.4, "DD-PBE0": 5.5, "HISS": 5.7, "HSE06, relaxed": 5.4}, "range_in_decades": 0.6}}}]}, {"charge": "0", "start": {"vacant_O_site_in_the_perfect_film": {"its_metals_(and_how_many_O_each_has)": "Ga at 1.87 Å (4 O), Zn at 1.98 Å (4 O), Zn at 2.01 Å (4 O), Zn at 2.08 Å (4 O)", "Bader_charge_e": -1.31, "electron's_potential_energy_over_the_mean_at_O_eV": -0.23}, "trapped_electrons": {"of_the_highest_filled_level": "Ga with 3 O has 13% (and gains 0.61 e), Zn with 3 O has 13% (and gains 0.38 e), Zn with 3 O has 10% (and gains 0.27 e)", "closest_of_those_metals": "Ga–Zn at 2.64 Å, against 3.20 in the perfect film"}}, "search": "13 relaxations at neighbouring places, 19 NEBs and 18 saddles", "ionising": "It can give electrons to the conduction band. In r²SCAN the lowest such way found has its top 0.67 eV over the start. That is only an upper bound, and has no rate, since the band lies well over its true edge at this k-point. That way is lower than any hop that was found at this charge, so in r²SCAN it would probably ionise first.", "hops": [{"hop": "the vacancy moves", "saddles_on_the_way": 1, "film's_change": {"furthest_move": "O by 2.25 Å", "move_over_0.5_Å": "4 O, 3 Zn and 1 Ga", "bonds_broken": "1 In–O and 5 Zn–O", "bonds_made": "2 Ga–O and 2 Zn–O"}, "saddle": {"its_unstable_mode_moves_most": "O", "moving_O's_metals": "Zn at 1.93 Å (5 O), Zn at 1.93 Å (3 O), Zn at 1.95 Å (4 O)", "atoms_within_3.5_Å_of_the_moving_O_xyz": "O 0.00 0.00 0.00; Zn -1.04 0.78 1.43; Zn 1.38 -1.20 -0.63; Zn -1.39 -0.41 -1.30; Ga -0.44 -2.02 1.16; O -2.39 0.94 -0.27; O -0.37 -0.81 2.55; O 2.09 0.11 -1.92; O -0.71 -0.40 -3.19; In 1.60 2.10 -2.05; Zn -1.75 2.68 -1.12; O 1.32 3.12 -0.27; Zn 1.28 -0.18 3.17; Zn -0.82 -3.09 -1.30", "imaginary_wavenumber_cm⁻¹": 135}, "end": {"trapped_electrons": {"of_the_highest_filled_level": "Zn with 2 O has 17% (and gains 0.58 e), Zn with 3 O has 14% (and gains 0.35 e), Zn with 3 O has 11% (and gains 0.26 e)", "closest_of_those_metals": "Zn–Zn at 2.49 Å, against 2.74 in the perfect film"}, "metals_about_the_emptied_site": "InZn3"}, "end_over_the_start_eV": {"r²SCAN": -0.07, "HSE06": -0.11, "DD-PBE0": -0.09, "HISS": -0.02, "HSE06, relaxed": -0.11}, "barrier_eV": {"r²SCAN": 0.97, "HSE06": 0.9, "DD-PBE0": 0.9, "HISS": 0.89, "HSE06, relaxed": 0.9}, "barrier's_range_across_methods": {"eV": 0.08, "percent_of_their_mean": 9}, "repeats": [{"method": "Exact exchange with RPA correlation in our DFT code, on r²SCAN's orbitals, with a screening cutoff of 200 eV and at the same k-point and structures. The program warns of so coarse a mesh, but in one InGaZnO₄ cell a 2×2×2 one moved a level and two barriers by under 0.01 eV (about 1% of a barrier).", "barrier_eV": 1.08}], "zero-point_change_eV": 0.03, "rates": {"100 °C": {"prefactor_THz": 11.0, "log10_of_the_rate_per_second": {"r²SCAN": -0.1, "HSE06": 0.8, "DD-PBE0": 0.8, "HISS": 1.0, "HSE06, relaxed": 0.9}, "range_in_decades": 1.1}, "250 °C": {"prefactor_THz": 14.0, "log10_of_the_rate_per_second": {"r²SCAN": 3.8, "HSE06": 4.4, "DD-PBE0": 4.4, "HISS": 4.6, "HSE06, relaxed": 4.5}, "range_in_decades": 0.8}, "400 °C": {"prefactor_THz": 15.0, "log10_of_the_rate_per_second": {"r²SCAN": 5.9, "HSE06": 6.4, "DD-PBE0": 6.4, "HISS": 6.5, "HSE06, relaxed": 6.5}, "range_in_decades": 0.6}}}]}], "note_on_the_runs": "A run of rough relaxations has up to four, with the time of all and the steps of the longest.", "run_times": ["rough r²SCAN relaxations of a search, in our DFT code, 7 runs (153 atoms): 28 to 303 s each on 8 vCPUs (AMD EPYC, Intel Xeon).", "rough r²SCAN bands, with their saddles and descents, in our DFT code, 38 runs (153 atoms): 106 to 870 s each on 8 vCPUs (AMD EPYC, Intel Xeon).", "r²SCAN saddle search and single point, in our DFT code, 5 runs (153 atoms): 138 to 287 s each on 8 vCPUs (AMD EPYC, Intel Xeon).", "single points in HSE06, DD-PBE0, HISS, with the search for lower states, in our DFT code, 8 runs (153 atoms): 33 to 76 s each on one H200.", "HSE06 saddle search and single point, in our DFT code, 4 runs (153 atoms): 21 to 29 s each on one H200.", "r²SCAN relaxation and single point, in our DFT code, 4 runs (153 atoms): 132 to 175 s each on 8 vCPUs (AMD EPYC).", "HSE06 relaxation and single point, in our DFT code, 4 runs (153 atoms): 18 to 20 s each on one H200.", "the whole cell's rough r²SCAN force constants, by finite differences, in our DFT code (153 atoms): 138 s on one H100.", "the whole cell's rough r²SCAN force constants, by finite differences, in our DFT code, 5 runs (153 atoms): 122 to 134 s each on one H200.", "single point with r²SCAN, then the RPA, in our DFT code, 4 runs (153 atoms): 65 to 68 s each on one H200."]}